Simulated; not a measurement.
{"formula": "CdMnPoO6", "space_group": "P-31c", "property": "magnetic ground state among collinear orders", "method": {"name": "r²SCAN", "program": "dft", "known_error": "On insulators without a U in our tests, it told rightly whether a magnet has a net moment or is an antiferromagnet in 124 of 135, missed measured ordered moments by 0.4 μB on average, and gave an order to 9 of 22 that really have none."}, "notes": ["The moments are spins alone, and a site's is that within a sphere whose radius is about 0.4 of its atom's shortest bond.", "The values with spin–orbit coupling rest on a further run, with no atom moved and the spins started along c. All the others leave it out.", "Nearly all the compounds of Po from which the hull is built are copies of like elements' compounds, so a missing competing phase is likelier than usual."], "caution": "Some of these results are doubtful; see the notes after them.", "values": {"magnetic_order": "antiferromagnetic", "kind_of_order_is_decided_in_this_method": true, "net_moment_μB_per_formula_unit": 0.0, "site_moments_μB": {"Mn": [2.43, -2.43]}, "with_spin_orbit": {"sizes_of_spin_moments_μB": {"Mn": 2.43}}, "without_it_on_the_same_k_points": {"sizes_of_spin_moments_μB": {"Mn": 2.43}}, "list_of_orders": [{"order": "the ground state's order (spins opposed in 2/3 of the Mn–Mn pairs at 5.19 Å and 1/3 at 5.68 Å)", "energy_meV_per_magnetic_atom": -15.2}, {"order": "spins opposed in 2/3 of the Mn–Mn pairs at 5.19 Å and half at 5.68 Å", "energy_meV_per_magnetic_atom": -15.0}, {"order": "spins opposed in 2/3 of the Mn–Mn pairs at 5.19 Å and 2/3 at 5.68 Å", "energy_meV_per_magnetic_atom": -14.8}, {"order": "parallel spins", "energy_meV_per_magnetic_atom": 0}]}, "structure": {"cell": {"a": 5.194, "c": 9.63}, "sites": [["Cd", "2b", 0, 0, 0], ["Mn", "2c", "1/3", "2/3", 0.25], ["Po", "2d", "2/3", "1/3", 0.25], ["O", "12i", 0.0233, 0.3778, 0.1381]], "relaxed_in": "r²SCAN", "starting_structure": "a guess, made by putting other elements into another crystal's structure, with its cell estimated from like compounds, by learned potentials and a fit to DFT's volumes"}, "ground_state": {"method": "r²SCAN", "program": "dft", "energy_above_hull_meV_per_atom": 82}, "notes_on_the_results": {"notes": ["By their coarse meshes of k-points, the list's energies can be several meV off.", "Spins are opposed in 2/3 of the Mn–Mn pairs at 5.19 Å and in 1/3 at 5.67 Å. The spins form (100) layers 1.5 to 3.0 Å apart, two up and two down.", "This is the lowest state found from seven collinear starts. The list's distances and energies, per Mn, are from rougher runs with fewer k-points, on the structure relaxed from parallel spins. With the two compared states relaxed and with the full k-points, this state lies 15.5 meV per Mn below parallel spins. The list leaves out further states, from +0.1 up.", "By our own fit to the orders' energies, the Mn–Mn pairs at 5.19 Å favour opposed spins, yet this order has 1/3 of them parallel. So a non-collinear order, which this search leaves out, may be lower.", "Without a U, the gap in r²SCAN of a compound with moments on an open d shell can be several times too narrow."]}}